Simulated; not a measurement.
{"formula": "Rb2CmO3", "space_group": "C2/m", "property": "orbital make-up of the electronic states", "method": {"name": "r²SCAN, with Löwdin's projections of the states", "program": "our DFT code", "known_error": "In our tests on 61 crystals, our DFT code and VASP agreed within 0.05 eV on a centre and 1 point on a share nine times in ten, but another choice of orbitals often changes a share by 10 to 60% of itself, and typically moves a centre by 0.1 eV, or by 0.3 for an early metal's d and 0.7 for a metal's p."}, "notes": ["Our DFT code projects the states on free atoms' orbitals, made orthogonal by Löwdin's method, and our own script averages over energy, so counts and shares are approximate.", "A shell's centre is the mean energy of the middle 80% of its filled states, over all its element's atoms, and its marks are the means around their 10% and 90% points. Its count includes its share of the bonds, so a formally empty shell has one too.", "What a shell has below the lowest energy that is counted, as in the 2s bands of N, O and F, is left out, so its count can be short.", "Energies are from the Fermi level, and states are counted down to −12 eV, or −17 for Rb 4p. A shell may have gaps between its marks, so its centre is a mean and needn't be a level. Weight in a distant band can pull a mark far out, and the centre too.", "In reality the 5f states of Cm are much changed by spin–orbit coupling and by correlation, which are left out, so their figures are only a rough guide.", "Densities of states are of both spins, and are converged to about 5%, except beside narrow peaks and in dips. Those at the Fermi level are averaged over about 0.1 eV, so beside a steep edge they take in its tail.", "The empty d shell of Rb isn't projected on, though those of Ca, Sr and Ba are. So the other atoms' figures take in part of that weight, and can read up to about a fifth higher than they would beside one of those three.", "The rest of the states lies in shells that aren't named, such as most elements' outer s, or in no orbital, as between the atoms. Most metals' empty p shells aren't projected on, so their neighbours' counts and shares take in part of that weight.", "The d shell of Cm is wide enough to take in part of the neighbours' states, so its weight in the filled states and at the Fermi level can be too high.", "These states are calculated without spin–orbit coupling, which would split Rb 4p.", "The remaining notes are on the crystal's structure and ground state.", "Nearly all the compounds of Cm from which the hull is built are copies of like elements' compounds, so a missing competing phase is likelier than usual.", "A partly filled 5f shell has several states in r²SCAN, and a calculation can end in one that is up to 0.1 eV per atom above the lowest, with another gap and another ranking of the magnetic orders.", "The ground state's moments on curium are the spins alone, without the orbital moments that spin–orbit coupling brings. The real moments on curium, and their order, may be quite different, or they may vanish.", "r²SCAN can choose the wrong magnetic order in a metal."], "caution": "The crystal's structure or ground state is in some doubt; see the notes after the results.", "values": {"filled_shells": {"Rb 4p": {"electrons_per_atom": 5.9, "centre_eV": -10.75, "lower_mark_eV": -11.5, "upper_mark_eV": -10.1}, "Cm 6d": {"electrons_per_atom": 1.4, "centre_eV": -2.81, "lower_mark_eV": -4.8, "upper_mark_eV": -1.7}, "Cm 5f": {"electrons_per_atom": 6.9, "centre_eV": -1.98, "lower_mark_eV": -2.9, "upper_mark_eV": -0.7}, "O 2p": {"electrons_per_atom": 4.9, "centre_eV": -2.24, "lower_mark_eV": -3.3, "upper_mark_eV": -1.0}}, "states_at_the_fermi_level_per_eV_per_atom": 0.48, "mean_states_per_eV_per_atom_in_ranges_from_the_fermi_level": {"−1.5 to 0 eV": 0.53, "−0.3 to 0 eV": 0.38, "0 to 0.3 eV": 0.55, "0 to 1.5 eV": 0.11}, "shares_at_the_fermi_level_percent": {"O 2p": 57, "Cm 5f": 37, "the rest": 5}, "states_at_the_fermi_level_per_eV_per_atom_of_its_element": {"Cm 6d": 0.013, "Cm 5f": 1.08, "O 2p": 0.55}}, "structure": {"cell": {"a": 6.321, "b": 10.907, "c": 6.92, "beta": 108.16}, "sites": [["Rb", "2a", 0, 0, 0], ["Rb", "2d", 0, 0.5, 0.5], ["Rb", "4g", 0, 0.3448, 0], ["Cm", "4h", 0, 0.1672, 0.5], ["O", "4i", 0.1673, 0, 0.6858], ["O", "8j", 0.2347, 0.1992, 0.3104]], "relaxed_in": "r²SCAN", "starting_structure": "a guess, made by putting other elements into another crystal's structure, with its cell estimated from like compounds, by learned potentials and a fit to DFT's volumes"}, "ground_state": {"method": "r²SCAN", "program": "our DFT code", "energy_above_hull_meV_per_atom": 8, "magnetic_order": "ferromagnetic"}, "notes_on_the_results": {"notes": ["Within 1.5 eV of the Fermi level the density of states, per eV and atom and averaged over about 0.1 eV, is highest (1.79) at the lower end of that range. Within 1.5 eV of the Fermi level it is lowest (0.000) at the upper end of that range.", "The remaining notes are on the crystal's structure and ground state.", "r²SCAN puts the filled 5f levels of curium too high and the empty ones too low, which can close a gap, and then makes its magnetic order unreliable. Such salts are usually insulators, so the real crystal may well have a gap."]}, "run_times": {"this_property": ["Our DFT code, r²SCAN single point with density of states (12 atoms, 294 k-points, 1,690-point k-mesh for the density of states, spin-polarised): 3.1 min on 16 vCPUs (Intel Xeon)."]}}